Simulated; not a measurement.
{"title": "Ordered monolayers of R–SH (R = 12,12,12-trifluorododecyl) on bare Ta(110)", "method": "Plane-wave PAW DFT in VASP 6.6.1, at 0 K with no vibrations. rev-vdW-DF2 relaxed the structures, and r²SCAN+rVV10, optB88-vdW and BEEF-vdW are single points on those. The three vdW-DFs use VASP's recommended PAW datasets at 500 eV, and r²SCAN+rVV10 harder ones at 600 eV. The single points have real-space projectors, a dipole correction and on a metal a finer mesh of k-points than the relaxations. Smearing is Gaussian, of 0.15 eV on a metal and otherwise 0.03, and energies are extrapolated to none. At each density, rigid molecules with extended chains were packed from random starts, the learned potential PET-MAD-S with D3 relaxed and varied the best of those, and DFT relaxed the lowest few. The free molecule is the lowest of up to four conformers, with its chain extended.", "known_errors": "This kind of calculation missed our marks against measured monolayers, each of which was compared at its measured density, or else at the one with the lowest energy per molecule. For 33 layers the change of work function was off by 0.5 to 0.6 eV (69 to 87%, by the functional), mostly too negative, which is about as poor as guessing one value. Only 8 of those were measured from a clean face, and there rev-vdW-DF2 was off by 0.4 eV (56%). The tilts of 22 were off by 23° (109%), mostly too large. The thicknesses of 13 were off by 18%, and the densities of 18 by 19%, both mostly too small. The energies are unchecked. A second, harder search of 55 random layers found a packing over 0.1 eV lower for 3 of them, by up to 0.3 eV (16%). It moved their changes of work function, which depend strongly on the packing, by about 0.14 eV (12%) on average, and by up to 1.6 eV. Finer k-points moved 16 layers' energies by at most 0.02 eV (0.3% on average). The layer is a perfect crystal with at most three molecules in its cell, on a flat face. So small a cell can space the heads unevenly, which overstates a layer's crowding. A real layer has disordered chains, domains and pinholes, and may rebuild the face, as thiolates do on Cu, Ag and Au by binding adatoms. The search started from the stated form of the head, with acidic protons free to move, so another form may be lower. No barrier to forming the layer, or to its falling apart, was calculated. The energies leave out the entropy that a gas loses on binding, and any solvent, so they don't by themselves say which density forms. ", "face": {"name": "bare Ta(110)", "made": "The slab was cut from the bulk crystal, with 4 atomic layers. The lowest 2 are held at the bulk's places. It keeps the lattice constants of r²SCAN+rVV10, and was relaxed again in each layer's own cell."}, "molecule": {"formula": "C₁₂H₂₃F₃S", "smiles": "SCCCCCCCCCCCC(F)(F)F", "R": "12,12,12-trifluorododecyl"}, "equation": "R–SH → RS* + ½ H₂", "notation": "* marks what is on the face, and a negative energy is downhill from the clean face and the gas. A tilt is from the face's normal, and the thickness runs from the clean face's highest atom to each molecule's highest, both other than H, and is averaged over the cell's molecules. The change of work function is that of the vacuum level over the face, against that under the slab.", "layers": [{"molecules_per_nm²": 4.35, "area_per_molecule_Å²": 23.0, "molecules_in_the_cell": 1, "k_points": "8×10", "energy_of_the_equation_per_molecule_eV": {"rev-vdW-DF2": -3.76, "r²SCAN+rVV10": -4.09, "optB88-vdW": -4.09, "BEEF-vdW": -3.36}, "energy_per_area_in_rev-vdW-DF2_eV_per_nm²": -16.3, "change_of_work_function_eV": {"rev-vdW-DF2": -1.12, "r²SCAN+rVV10": -1.28, "optB88-vdW": -1.08, "BEEF-vdW": -1.03}, "work_function_of_the_clean_slab_eV": {"rev-vdW-DF2": 4.98, "r²SCAN+rVV10": 5.01, "optB88-vdW": 4.99, "BEEF-vdW": 5.01}, "tilt_of_each_tail_degrees": [37], "thickness_Å": 15.7, "gauche_bonds_within_the_cell's_tails": 0, "each_molecule's_bonds_to_the_face_Å": ["S–Ta 2.42, S–Ta 2.42, S–Ta 2.76, S–Ta 2.76"], "packings_relaxed_with_the_potential": 56, "DFT's_other_packings_above_it_eV_per_molecule": [0.01, 0.01]}, {"molecules_per_nm²": 3.72, "area_per_molecule_Å²": 26.8, "molecules_in_the_cell": 2, "k_points": "4×8", "energy_of_the_equation_per_molecule_eV": {"rev-vdW-DF2": -3.82, "r²SCAN+rVV10": -4.15, "optB88-vdW": -4.14, "BEEF-vdW": -3.42}, "energy_per_area_in_rev-vdW-DF2_eV_per_nm²": -14.2, "change_of_work_function_eV": {"rev-vdW-DF2": -1.17, "r²SCAN+rVV10": -1.32, "optB88-vdW": -1.14, "BEEF-vdW": -1.09}, "work_function_of_the_clean_slab_eV": {"rev-vdW-DF2": 5.06, "r²SCAN+rVV10": 5.01, "optB88-vdW": 4.99, "BEEF-vdW": 5.01}, "tilt_of_each_tail_degrees": [48, 46], "thickness_Å": 13.8, "gauche_bonds_within_the_cell's_tails": 0, "each_molecule's_bonds_to_the_face_Å": ["S–Ta 2.41, S–Ta 2.42, S–Ta 2.69, S–Ta 2.80", "S–Ta 2.42, S–Ta 2.43, S–Ta 2.72, S–Ta 2.80"], "packings_relaxed_with_the_potential": 78, "DFT's_other_packings_above_it_eV_per_molecule": [0.05, 0.06]}, {"molecules_per_nm²": 3.26, "area_per_molecule_Å²": 30.7, "molecules_in_the_cell": 1, "k_points": "7×8", "energy_of_the_equation_per_molecule_eV": {"rev-vdW-DF2": -3.96, "r²SCAN+rVV10": -4.32, "optB88-vdW": -4.27, "BEEF-vdW": -3.59}, "energy_per_area_in_rev-vdW-DF2_eV_per_nm²": -12.9, "change_of_work_function_eV": {"rev-vdW-DF2": -1.31, "r²SCAN+rVV10": -1.44, "optB88-vdW": -1.3, "BEEF-vdW": -1.24}, "work_function_of_the_clean_slab_eV": {"rev-vdW-DF2": 5.0, "r²SCAN+rVV10": 5.0, "optB88-vdW": 4.98, "BEEF-vdW": 5.0}, "tilt_of_each_tail_degrees": [54], "thickness_Å": 12.7, "gauche_bonds_within_the_cell's_tails": 0, "each_molecule's_bonds_to_the_face_Å": ["S–Ta 2.43, S–Ta 2.44, S–Ta 2.70, S–Ta 2.73"], "packings_relaxed_with_the_potential": 73, "DFT's_other_packings_above_it_eV_per_molecule": [0.07]}], "between_the_densities": {"molecules_per_nm²_with_the_lowest_energy_per_molecule": {"rev-vdW-DF2": 3.26, "r²SCAN+rVV10": 3.26, "optB88-vdW": 3.26, "BEEF-vdW": 3.26}, "one_density_is_within_0.05_eV_of_the_lowest_in_every_method": true, "energy_of_each_added_molecule_eV": {"from 3.26 to 3.72 per nm²": {"rev-vdW-DF2": -2.8, "r²SCAN+rVV10": -3.0, "optB88-vdW": -3.2, "BEEF-vdW": -2.2}, "from 3.72 to 4.35 per nm²": {"rev-vdW-DF2": -3.4, "r²SCAN+rVV10": -3.7, "optB88-vdW": -3.8, "BEEF-vdW": -2.9}}, "note": "An added molecule's energy is a small difference between two layers, which magnifies their errors several times."}, "structure_of_one_layer": {"molecules_per_nm²": 4.35, "cell_Å": [[4.754, 2.689, 0.0], [-3.803, 2.689, 0.0], [0.0, 0.0, 42.0]], "atoms_Å": ["Ta 0.95 1.34 1.00 held", "Ta 1.90 2.69 3.33 held", "Ta -1.90 1.35 5.68", "Ta -0.89 2.79 7.91", "Ta 0.00 4.03 1.00 held", "Ta 0.00 0.00 3.33 held", "Ta 0.93 1.31 5.64", "Ta 1.83 2.59 7.90", "Ta -1.90 1.34 1.00 held", "Ta -0.95 2.69 3.33 held", "Ta 0.03 4.07 5.64", "Ta -0.01 0.00 8.08", "S -1.92 1.35 9.56", "C -1.78 1.15 11.41", "C -0.44 1.63 11.93", "C -0.24 1.24 13.40", "C 1.11 1.69 13.97", "C 1.31 1.25 15.42", "C 2.65 1.70 16.01", "C 2.85 1.24 17.46", "C 4.17 1.70 18.07", "C 4.35 1.24 19.51", "C 5.66 1.71 20.14", "C 5.76 1.29 21.61", "C 7.00 1.81 22.29", "F 7.12 1.37 23.57", "F 8.15 1.43 21.62", "F 7.04 3.19 22.33", "H -1.93 0.07 11.57", "H -2.63 1.70 11.85", "H -0.36 2.73 11.80", "H 0.37 1.20 11.31", "H -1.06 1.66 14.01", "H -0.33 0.14 13.50", "H 1.93 1.28 13.34", "H 1.20 2.79 13.90", "H 1.23 0.15 15.49", "H 0.49 1.65 16.04", "H 3.48 1.30 15.39", "H 2.73 2.80 15.96", "H 2.01 1.62 18.08", "H 2.78 0.14 17.51", "H 5.01 1.32 17.45", "H 4.24 2.80 18.02", "H 4.29 0.13 19.56", "H 3.50 1.61 20.12", "H 6.51 1.29 19.58", "H 5.73 2.81 20.06", "H 4.90 1.66 22.19", "H 5.77 0.19 21.72"]}, "run_times": ["rev-vdW-DF2 relaxation of a molecule in VASP, with the learned potential PET-MAD-S choosing the steps, 2 runs (39 atoms): 361 to 436 s each on 32 vCPUs (AMD EPYC).", "single points of a molecule in VASP, in rev-vdW-DF2, optB88-vdW, BEEF-vdW (39 atoms): 687 s on 32 vCPUs (AMD EPYC).", "single points of a molecule in VASP, in r²SCAN+rVV10 (39 atoms): 349 s on 32 vCPUs (AMD EPYC).", "rev-vdW-DF2 relaxation of a molecule in VASP, with the learned potential PET-MAD-S choosing the steps (2 atoms): 160 s on 8 vCPUs (AMD EPYC).", "single points of a molecule in VASP, in rev-vdW-DF2, optB88-vdW, BEEF-vdW (2 atoms): 206 s on 8 vCPUs (AMD EPYC).", "single points of a molecule in VASP, in r²SCAN+rVV10 (2 atoms): 183 s on 8 vCPUs (AMD EPYC).", "search over packings with the learned potential PET-MAD-S and D3, 2 runs (50 to 54 atoms): 243 to 292 s each on 16 vCPUs (AMD EPYC).", "rev-vdW-DF2 relaxation in VASP, with the learned potential PET-MAD-S choosing the steps, 12 runs (12 to 50 atoms): 560 to 3,827 s each on 16 vCPUs (AMD EPYC, Intel Xeon).", "single points in VASP, in rev-vdW-DF2, optB88-vdW, BEEF-vdW, 7 runs (12 to 50 atoms): 1,809 to 4,325 s each on 16 vCPUs (AMD EPYC).", "single points in VASP, in r²SCAN+rVV10, 6 runs (12 to 104 atoms): 2,366 to 6,247 s each on 32 vCPUs (AMD EPYC).", "single points in VASP, in rev-vdW-DF2, with spin (50 atoms): 1,177 s on 16 vCPUs (AMD EPYC).", "search over packings with the learned potential PET-MAD-S and D3 (104 atoms): 488 s on 32 vCPUs (Intel Xeon).", "rev-vdW-DF2 relaxation in VASP, with the learned potential PET-MAD-S choosing the steps, 6 runs (54 to 104 atoms): 1,114 to 4,484 s each on 32 vCPUs (AMD EPYC, Intel Xeon).", "single points in VASP, in rev-vdW-DF2, optB88-vdW, BEEF-vdW, 5 runs (54 to 104 atoms): 1,731 to 3,277 s each on 32 vCPUs (AMD EPYC).", "single points in VASP, in rev-vdW-DF2, with spin, 2 runs (54 to 104 atoms): 847 to 1,356 s each on 32 vCPUs (AMD EPYC)."]}